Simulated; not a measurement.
{"formula": "Y4Cu5Zn3", "space_group": "Pm", "property": "Bader charges", "method": {"name": "r²SCAN, with Bader's analysis of the density", "program": "our DFT code", "known_error": "In our tests on over 100 crystals, our DFT code's and VASP's mean charges of an element differed by 0.01 e in the median, and by about 0.3 e at most, in perchlorates, where our DFT code's match a calculation with all the electrons."}, "notes": ["Sites are numbered by element in the order of the structure's list, and are given only where an element's atoms differ by 0.05 e or more.", "A Bader charge is not an oxidation state: in a salt it's usually smaller, and in an alloy it also counts how the atoms share the space.", "Our own script averages the atoms' charges, and gives any maximum of the density on a bond between two like atoms of a non-metal or metalloid to those atoms.", "Electrons between the atoms, as in an electride, count as an atom's unless the density has a maximum there."], "structure": {"cell": {"a": 6.911, "b": 4.356, "c": 7.292, "beta": 91.59}, "sites": [["Y", "1a", 0, 0, 0], ["Y", "1a", 0.4946, 0, 0.9019], ["Y", "1b", 0.0192, 0.5, 0.3981], ["Y", "1b", 0.5151, 0.5, 0.4891], ["Cu", "1a", 0.2093, 0, 0.6061], ["Cu", "1a", 0.3175, 0, 0.2803], ["Cu", "1a", 0.7082, 0, 0.283], ["Cu", "1b", 0.307, 0.5, 0.1106], ["Cu", "1b", 0.8042, 0.5, 0.7872], ["Zn", "1a", 0.8209, 0, 0.6173], ["Zn", "1b", 0.1897, 0.5, 0.7775], ["Zn", "1b", 0.6939, 0.5, 0.1138]], "relaxed_in": "r²SCAN", "starting_structure": "a guess, made by putting other elements into another crystal's structure, and relaxing or resizing it with learned potentials"}, "values": {"mean_charges_e": {"Y": 1.62, "Cu": -0.91, "Zn": -0.64}, "charges_of_unlike_sites_e": {"Cu1": -0.94, "Cu2": -0.82, "Cu3": -0.93, "Cu4": -0.9, "Cu5": -0.95}, "mean_basin_volumes_Å3": {"Y": 16.1, "Cu": 19.5, "Zn": 19.2}}, "ground_state": {"method": "r²SCAN", "program": "our DFT code", "energy_above_hull_meV_per_atom": 4, "magnetic_order": "none"}, "run_times": {"this_property": ["Our DFT code, r²SCAN single point with Bader charges (12 atoms, 400 k-points): 36 s on 16 vCPUs (AMD EPYC)."]}}